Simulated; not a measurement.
{"material": "Pm-3m HoRh(110) on F-43m GaSb(110)", "family": "metals on semiconductors and insulators", "design": {"substrate": "GaSb", "film": "HoRh", "fit": 1}, "method": "One abrupt interface between two stoichiometric slabs in vacuum, at 0 K, with the film strained to the substrate. Each crystal was relaxed beforehand in r²SCAN+rVV10 in VASP. The learned potential PET-MAD ranked its faces and endings, and with D3 chose the arrangement, and but for a ferromagnet set the film's thinning and inner displacements and each slab's far face, which DFT holds as they are. r²SCAN+rVV10 in our DFT code (PAW, 480 eV, dipole correction) relaxed up to 6 Å on each side of the interface, and the same atoms of each slab alone, for up to three pairs of endings. The values are those of the pair with the highest work of separation less what its two cuts cost in the potential. Band edges are those of the unstrained bulk crystals in HSE06, plus any spin–orbit shift from r²SCAN in VASP, lined up by the atoms' potentials in each slab's middle, and followed to the interface along any field there.", "check_against_measurements": {"summary": "The barriers were compared with published measurements on 249 pairs, whatever face was measured and with a pair's two barriers related by its measured gap, and were 0.45 eV off for electrons and 0.53 for holes (root mean square), with the largest misses on wide gaps. Their differences between two substrates under one metal beat predicting none, though for electrons only narrowly without the gaps of over 5 eV, but those between two metals on one substrate didn't: they were 0.44 eV off against 0.38, though 70% of those measured at 0.2 eV or more had the right sign. The works were compared with those of 62 pairs, mostly from liquid drops on ceramics or glass and then raised by 28% (the median by which the solid metals' calculated surface energies exceed their liquids' measured surface tensions), and were 0.76 J/m² too high on average, most of all on nitrides, SiC and diamond, and their differences were worse than predicting none (1.04 against 0.54 J/m²). The dipole is unchecked. Where two metals' barriers were calculated to differ by 0.65 eV or more, the measured difference was typically a third of that, so a ranking of metals is the calculation's, and may not hold in real contacts. The 25 electron barriers that were calculated at 0.6 eV or less, with 1.5 eV or more for holes, were 0.5 eV too low on average. About a fifth of the library was added after this comparison: most of its magnets, ordered alloys and semimetals, every crystal of over 24 atoms, and those with Pr, Nd or a noble gas. Eleven electron barriers with those metals, seven of them Cr's, were then 0.77 eV off, or 0.43 without Cr on BN, which was 2.2 eV too low. Three more were stopped unfinished.", "properties": {"electron barrier": {"bar": "missed, with an error in a change of substrate of 0.63 eV, against a bar of 0.40 and 1.31 for predicting no change", "least_change_taken_as_resolved": "0.65 eV"}, "hole barrier": {"bar": "missed, with an error in a change of substrate of 0.80 eV, against a bar of 0.40 and 1.71 for predicting no change", "least_change_taken_as_resolved": "0.8 eV"}}, "failed": {"a barrier's change between two metals on one substrate": "an error of 0.44 eV, against a bar of 0.40 and 0.38 for predicting no change", "work of separation": "an error in a change of 1.04 J/m², against a bar of 0.45 and 0.54 for predicting no change"}}, "known_limit": "Against measurements of liquid metals on crystals with a gap, this method's works of separation did worse than predicting no change. They are those of ideal, clean faces, and can be many times the measured ones, above all on diamond, SiC and nitrides. Where our DFT code holds a lanthanide's 4f shell in the core, it uses pslibrary's PAW files with an added f projector. That projector was set by agreement with VASP, so a repeat in VASP isn't wholly independent. Our DFT code often warns that a k-mesh, which is shifted off Γ, lacks the crystal's symmetry. For 107 bulk crystals with that warning, the HSE06 gaps were within 0.1 eV of VASP's. Its effect on the slabs is untested.", "warnings": ["The 4f electrons of Ho are held in the core, as for a trivalent atom.", "Nothing tests whether the two crystals would react, or whether this interface could be grown. Other faces, endings or oxygen contents can give very different values."], "substrate": {"formula": "GaSb", "space_group": "F-43m", "lattice_lengths_A": [6.11, 6.11, 6.11], "face": "(110)", "cells_in_the_ending": 1, "outer_planes_before_relaxing": "GaSb, GaSb at 2.2 Å", "hse06_gap_eV": 0.61, "spin_orbit_coupling_included": true, "bare_ionisation_energy_eV": 4.56, "bare_electron_affinity_eV": 3.95}, "film": {"formula": "HoRh", "space_group": "Pm-3m", "lattice_lengths_A": [3.374, 3.374, 3.374], "face": "(110)", "cells_in_the_ending": 1, "outer_planes_before_relaxing": "HoRh, HoRh at 2.4 Å", "bare_work_function_eV": 3.65}, "fit": "3 cells of HoRh(110) on 2 of GaSb(110), with [1-11] along [001], in 52.8 Å² and 74 atoms; the film is strained by +4.5% and +4.5% in the plane and −4.8% along its normal", "values": {"electron_barrier_eV": 0.38, "hole_barrier_eV": 0.23, "work_of_separation_J_per_m2": 2.18, "shortest_distance_across_A": 2.49, "interface_dipole_eV": -0.68}, "standard_errors": {}, "definitions": {"electron_barrier_eV": "The substrate's conduction edge less the Fermi level.", "hole_barrier_eV": "The Fermi level less the substrate's valence edge.", "work_of_separation_J_per_m2": "The energy to part the interface into two relaxed slabs, with the film still strained.", "shortest_distance_across_A": "The shortest distance between an atom of the substrate and one of the film.", "interface_dipole_eV": "How far joining raises the film's levels against the substrate's, from where a common vacuum level puts them."}, "search": ["the learned potential PET-MAD, with D3's dispersion, relaxed 32 placings, and has a work of separation of 2.13 J/m² for this one", "GaSb ends, before relaxing and in one cell of its face, in GaSb, GaSb at 2.2 Å", "HoRh ends, before relaxing and in one cell of its face, in HoRh, HoRh at 2.4 Å", "the potential has no spin, and was given Y in place of Ho"], "other_endings": [], "bonding": "shortest distance across 2.49 Å (Rh–Ga, the film's atom first); contacts within 1.17 times their covalent radii and 0.7 Å of both atoms' shortest: Rh–Ga 3.8 per nm² at 2.49–2.53 Å, Rh–Sb 3.8 per nm² at 2.68–2.83 Å, Ho–Ga 3.8 per nm² at 2.98–3.01 Å, Ho–Sb 7.6 per nm² at 3.03–3.29 Å", "structure": {"cell_A": [[0.0, 6.11, 0.0], [-8.64, 0.0, 0.0], [0.0, 0.0, 48.0]], "symbols": "Ga Sb Ga Sb Ga Sb Ga Sb Ga Sb Ga Sb Ga Sb Ga Sb Ga Sb Ga Sb Ga Sb Ga Sb Ga Sb Ga Sb Ga Sb Ga Sb Ga Sb Ga Sb Ga Sb Ga Sb Ga Sb Ga Sb Ho Rh Ho Rh Ho Rh Ho Rh Ho Rh Ho Rh Ho Rh Ho Rh Ho Rh Ho Rh Ho Rh Ho Rh Ho Rh Ho Rh Ho Rh", "substrate_atoms": 44, "positions_from_the_learned_potential_A": [[-0.01, 0.46, 8.08], [-2.17, 1.74, 7.3], [-2.16, 3.03, 9.64], [-8.64, 4.57, 9.76], [-4.32, 0.01, 11.91], [-2.16, 1.55, 11.87], [-2.16, 3.05, 14.05], [-4.32, 4.58, 14.05], [-4.32, 0.0, 16.21], [-2.16, 1.53, 16.21], [-2.16, 3.05, 18.37], [-4.32, 4.58, 18.37], [-4.32, 0.0, 20.53], [-2.16, 1.53, 20.53], [-2.16, 3.05, 22.69], [-4.32, 4.58, 22.69], [-4.32, 0.01, 24.84], [-2.15, 1.52, 24.85], [-2.18, 3.06, 26.99], [-4.32, 4.59, 27.0], [-4.41, 5.73, 29.37], [-2.14, 1.69, 29.23], [-4.33, 0.46, 8.08], [-6.49, 1.74, 7.3], [-6.48, 3.03, 9.64], [-4.32, 4.57, 9.76], [-8.64, 0.01, 11.91], [-6.48, 1.55, 11.87], [-6.48, 3.05, 14.05], [0.0, 4.58, 14.05], [0.0, 0.0, 16.21], [-6.48, 1.53, 16.21], [-6.48, 3.05, 18.37], [0.0, 4.58, 18.37], [0.0, 0.0, 20.53], [-6.48, 1.53, 20.53], [-6.48, 3.05, 22.69], [0.0, 4.58, 22.69], [-8.64, 6.1, 24.86], [-6.49, 1.52, 24.83], [-6.49, 3.09, 26.95], [-0.02, 4.59, 27.05], [-8.6, 0.03, 29.2], [-6.43, 1.5, 29.07], [-7.54, 3.73, 40.7], [-7.55, 0.67, 40.47], [-6.11, 5.77, 38.36], [-0.35, 4.75, 38.44], [-7.55, 3.73, 36.04], [-7.55, 0.68, 36.04], [-6.12, 5.79, 33.72], [-0.32, 4.72, 33.66], [-7.54, 3.74, 31.2], [-7.6, 0.59, 31.48], [-1.78, 5.77, 40.7], [-1.79, 2.71, 40.47], [-0.35, 1.69, 38.36], [-3.23, 0.67, 38.44], [-1.79, 5.77, 36.04], [-1.79, 2.71, 36.04], [-0.33, 1.68, 33.71], [-3.22, 0.68, 33.74], [-1.9, 5.61, 31.41], [-1.67, 2.79, 31.6], [-4.66, 1.7, 40.7], [-4.67, 4.74, 40.47], [-3.23, 3.73, 38.36], [-6.11, 2.71, 38.44], [-4.67, 1.69, 36.04], [-4.67, 4.75, 36.04], [-3.22, 3.73, 33.82], [-6.13, 2.75, 33.65], [-4.55, 1.83, 31.43], [-4.75, 4.73, 31.62]], "relaxed_positions_A": [[-0.01, 0.46, 8.08], [-2.17, 1.74, 7.3], [-2.16, 3.03, 9.64], [-8.64, 4.57, 9.76], [-4.32, 0.01, 11.91], [-2.16, 1.55, 11.87], [-2.16, 3.05, 14.05], [-4.32, 4.58, 14.05], [-4.32, 0.0, 16.21], [-2.16, 1.53, 16.21], [-2.16, 3.05, 18.37], [-4.32, 4.58, 18.37], [-4.32, 0.0, 20.53], [-2.16, 1.53, 20.53], [-2.16, 3.05, 22.69], [-4.32, 4.58, 22.69], [-4.33, 0.0, 24.86], [-2.16, 1.52, 24.85], [-2.18, 3.05, 26.99], [-4.32, 4.59, 27.03], [-4.42, 5.74, 29.4], [-2.15, 1.67, 29.24], [-4.33, 0.46, 8.08], [-6.49, 1.74, 7.3], [-6.48, 3.03, 9.64], [-4.32, 4.57, 9.76], [-8.64, 0.01, 11.91], [-6.48, 1.55, 11.87], [-6.48, 3.05, 14.05], [0.0, 4.58, 14.05], [0.0, 0.0, 16.21], [-6.48, 1.53, 16.21], [-6.48, 3.05, 18.37], [0.0, 4.58, 18.37], [0.0, 0.0, 20.53], [-6.48, 1.53, 20.53], [-6.48, 3.05, 22.69], [0.0, 4.58, 22.69], [-8.64, 6.1, 24.86], [-6.49, 1.52, 24.85], [-6.5, 3.09, 26.96], [-0.03, 4.58, 27.04], [-8.62, 0.0, 29.21], [-6.44, 1.49, 29.09], [-7.52, 3.76, 40.59], [-7.53, 0.69, 40.36], [-6.08, 5.79, 38.24], [-0.33, 4.77, 38.33], [-7.53, 3.75, 35.93], [-7.53, 0.7, 35.93], [-6.1, 5.81, 33.66], [-0.31, 4.75, 33.64], [-7.52, 3.75, 31.22], [-7.64, 0.56, 31.48], [-1.76, 5.79, 40.59], [-1.77, 2.73, 40.36], [-0.32, 1.72, 38.24], [-3.21, 0.7, 38.33], [-1.77, 5.79, 35.93], [-1.77, 2.74, 35.93], [-0.32, 1.69, 33.65], [-3.2, 0.69, 33.69], [-1.91, 5.61, 31.42], [-1.59, 2.89, 31.56], [-4.64, 1.72, 40.59], [-4.65, 4.77, 40.36], [-3.2, 3.75, 38.24], [-6.09, 2.73, 38.33], [-4.65, 1.72, 35.93], [-4.65, 4.77, 35.93], [-3.21, 3.74, 33.76], [-6.12, 2.74, 33.63], [-4.52, 1.88, 31.41], [-4.79, 4.66, 31.61]], "largest_force_eV_per_A": 0.029}, "run_times": ["structure search with the learned potential PET-MAD and D3 (74 atoms): 107 s on 16 vCPUs (AMD EPYC).", "r²SCAN+rVV10 potentials and edges of a bulk crystal in our DFT code (2 atoms): 4 s on 16 vCPUs (AMD EPYC).", "HSE06 band edges of a bulk crystal in our DFT code (2 atoms): 8 s on 16 vCPUs (AMD EPYC).", "r²SCAN+rVV10 relaxation of a slab in our DFT code, 3 runs (30 to 74 atoms): 27 to 244 s each on 16 vCPUs (AMD EPYC, Intel Xeon).", "r²SCAN+rVV10 single point of a slab in our DFT code, 3 runs (30 to 74 atoms): 15 to 482 s each on 16 vCPUs (AMD EPYC, Intel Xeon)."]}